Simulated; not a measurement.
{"material": "Pm-3m TbZn(100) on P4/nmm SmSF(001)", "family": "metals on semiconductors and insulators", "design": {"substrate": "SmSF", "film": "TbZn", "fit": 1}, "method": "One abrupt interface between two stoichiometric slabs in vacuum, at 0 K, with the film strained to the substrate. Indices are on the axes of each space group's standard setting. Each crystal was relaxed beforehand in r²SCAN+rVV10 in VASP. The learned potential PET-MAD ranked its faces and endings, and with D3 chose the arrangement, and but for magnetic metals and some other magnets set the film's thinning and inner displacements and each slab's far face, which DFT holds as they are. r²SCAN+rVV10 in our DFT code (PAW, 480 eV, dipole correction) relaxed up to 6 Å on each side of the interface, and the same atoms of each slab alone, for up to three pairs of endings. The values are those of the pair with the highest work of separation less the cost of its two cuts, which is the potential's less what the bare slabs gain in DFT. Band edges are those of the unstrained bulk crystals in HSE06, plus any spin–orbit shift from r²SCAN in VASP, lined up by the atoms' potentials in each slab's middle, and followed to the interface along any field there.", "check_against_measurements": {"summary": "The barriers were compared with published measurements on 249 pairs, whatever face was measured and with a pair's two barriers related by its measured gap, and were 0.45 eV off for electrons and 0.53 for holes (root mean square), with the largest misses on wide gaps. Their differences between two substrates under one metal beat predicting none, though for electrons only narrowly without the gaps of over 5 eV, but those between two metals on one substrate didn't: they were 0.44 eV off against 0.38, though 70% of those measured at 0.2 eV or more had the right sign. The works were compared with those of 62 pairs, mostly from liquid drops on ceramics or glass and then raised by 28% (the median by which the solid metals' calculated surface energies exceed their liquids' measured surface tensions), and were 0.76 J/m² too high on average, most of all on nitrides, SiC and diamond, and their differences were worse than predicting none (1.04 against 0.54 J/m²). The dipole is unchecked. Where two metals' barriers were calculated to differ by 0.65 eV or more, the measured difference was typically a third of that, so a ranking of metals is the calculation's, and may not hold in real contacts. The 25 electron barriers that were calculated at 0.6 eV or less, with 1.5 eV or more for holes, were 0.5 eV too low on average. About a fifth of the library was added after this comparison: most of its magnets, ordered alloys and semimetals, every crystal of over 24 atoms, and those with Pr, Nd or a noble gas. Eleven electron barriers with those metals, seven of them Cr's, were then 0.77 eV off, or 0.43 without Cr on BN, which was 2.2 eV too low. Three more were stopped unfinished.", "properties": {"electron barrier": {"bar": "missed, with an error in a change of substrate of 0.63 eV, against a bar of 0.40 and 1.31 for predicting no change", "least_change_taken_as_resolved": "0.65 eV"}, "hole barrier": {"bar": "missed, with an error in a change of substrate of 0.80 eV, against a bar of 0.40 and 1.71 for predicting no change", "least_change_taken_as_resolved": "0.8 eV"}}, "failed": {"a barrier's change between two metals on one substrate": "an error of 0.44 eV, against a bar of 0.40 and 0.38 for predicting no change", "work of separation": "an error in a change of 1.04 J/m², against a bar of 0.45 and 0.54 for predicting no change"}}, "known_limit": "Against measurements of liquid metals on crystals with a gap, this method's works of separation did worse than predicting no change. They are those of ideal, clean faces, and can be many times the measured ones, above all on diamond, SiC and nitrides. Where our DFT code holds a lanthanide's 4f shell in the core, it uses pslibrary's PAW files with an added f projector. That projector was set by agreement with VASP, so a repeat in VASP isn't wholly independent.", "warnings": ["The 4f electrons of Sm and Tb are held in the core, as for a trivalent atom, by pslibrary's PAW files with an added f projector that was set by agreement with VASP.", "Nothing tests how far the two crystals would react in time, or whether this interface could be grown. Other faces, endings or oxygen contents can give very different values."], "caution": "Some of these results are doubtful; see the notes after them.", "substrate": {"formula": "SmSF", "space_group": "P4/nmm", "lattice_lengths_A": [3.866, 3.866, 6.854], "face": "(001)", "cells_in_the_ending": 1, "outer_planes_before_relaxing": "S, Sm at 0.9 Å, F₂ at 2.4 Å", "on_the_relaxed_bare_face": "each element's outermost atom lies at a depth of 0.0 Å for S, 0.9 Å for Sm and 2.5 Å for F", "hse06_gap_eV": 2.04, "r2scan_rvv10_gap_without_spin_orbit_coupling_eV": 1.6, "spin_orbit_coupling_included": true, "bare_ionisation_energy_eV": 7.12, "bare_electron_affinity_eV": 5.09}, "film": {"formula": "TbZn", "space_group": "Pm-3m", "lattice_lengths_A": [3.546, 3.546, 3.546], "face": "(100)", "cells_in_the_ending": 1, "outer_planes_before_relaxing": "Tb, Zn at 1.8 Å", "on_the_relaxed_bare_face": "each element's outermost atom lies at a depth of 0.0 Å for Tb and 1.7 Å for Zn", "note": "The lattice lengths are the unstrained crystal's, and the bare levels the strained film's.", "bare_work_function_eV": 3.23}, "fit": "5 cells of TbZn(100) on 4 of SmSF(001), with [02-1] along [100], in 59.8 Å² and 112 atoms; the film is strained by −2.5% and −2.5% in the plane and +2.5% along its normal", "values": {"electron_barrier_eV": -0.32, "hole_barrier_eV": 2.36, "work_of_separation_J_per_m2": 1.68, "shortest_distance_across_A": 2.62, "interface_dipole_eV": -1.54}, "standard_errors": {"electron_barrier_eV": 0.32, "hole_barrier_eV": 0.32, "interface_dipole_eV": 0.32}, "definitions": {"electron_barrier_eV": "The substrate's conduction edge less the Fermi level.", "hole_barrier_eV": "The Fermi level less the substrate's valence edge.", "work_of_separation_J_per_m2": "The energy to part the interface into two relaxed slabs, with the film still strained.", "shortest_distance_across_A": "The shortest distance between an atom of the substrate and one of the film.", "interface_dipole_eV": "How far joining raises the film's levels against the substrate's, from where a common vacuum level puts them.", "standard_errors": "Rough allowances for tied endings, a field in a slab, charge in r²SCAN's bands or a semimetal's gap on the k-mesh. They aren't statistical, and leave out the method's own error."}, "search": ["the learned potential PET-MAD, with D3's dispersion, relaxed 32 placings of 2 pairs of endings, and has a work of separation of 1.71 J/m² for this one", "SmSF ends, before relaxing and in one cell of its face, in S, Sm at 0.9 Å, F₂ at 2.4 Å", "TbZn ends, before relaxing and in one cell of its face, in Tb, Zn at 1.8 Å", "the potential has no spin, and was given Y in place of Sm and Y in place of Tb"], "other_endings": ["in the same DFT with TbZn ending in Zn, Tb at 1.8 Å, which ranks 0.90 J/m² behind: electron barrier −0.10 eV, hole barrier 2.13 eV, dipole −0.71 eV and work of separation 0.80 J/m², with a bare work function of 4.28 eV for TbZn and Zn–S nearest across (its joined cell's furthest atom, of Zn, moved 0.35 Å; less sure, for charge in r²SCAN's own bands and a negative barrier)"], "bonding": "shortest distance across 2.62 Å (Tb–S, the film's atom first); contacts within 1.17 times their covalent radii and 0.7 Å of both atoms' shortest: Tb–S 15.1 per nm² at 2.62–3.09 Å", "structure": {"cell_A": [[7.732, 0.0, 0.0], [0.0, 7.732, 0.0], [0.0, 0.0, 48.0]], "symbols": "S Sm F F Sm S S Sm F F Sm S S Sm F F Sm S S Sm F F Sm S S Sm F F Sm S S Sm F F Sm S S Sm F F Sm S S Sm F F Sm S S Sm F F Sm S S Sm F F Sm S S Sm F F Sm S S Sm F F Sm S Zn Tb Zn Tb Zn Tb Zn Tb Zn Tb Zn Tb Zn Tb Zn Tb Zn Tb Zn Tb Zn Tb Zn Tb Zn Tb Zn Tb Zn Tb Zn Tb Zn Tb Zn Tb Zn Tb Zn Tb", "substrate_atoms": 72, "positions_from_the_learned_potential_A": [[1.94, 0.0, 7.34], [0.01, 1.93, 8.27], [0.01, 7.73, 9.78], [1.94, 1.93, 9.78], [1.93, 0.0, 11.3], [0.0, 1.93, 12.1], [1.93, 0.0, 14.12], [0.0, 1.93, 14.98], [0.0, 0.0, 16.54], [1.93, 1.93, 16.54], [1.93, 0.0, 18.1], [0.0, 1.93, 18.96], [1.93, 0.0, 20.98], [0.0, 1.93, 21.71], [7.72, 0.04, 23.39], [1.9, 1.92, 23.38], [1.92, 7.7, 24.73], [0.02, 1.94, 26.0], [1.94, 3.87, 7.34], [0.01, 5.8, 8.27], [0.01, 3.87, 9.78], [1.94, 5.8, 9.78], [1.93, 3.87, 11.3], [0.0, 5.8, 12.1], [1.93, 3.87, 14.12], [0.0, 5.8, 14.98], [0.0, 3.87, 16.54], [1.93, 5.8, 16.54], [1.93, 3.87, 18.1], [0.0, 5.8, 18.96], [1.93, 3.87, 20.98], [0.0, 5.8, 21.7], [0.02, 3.82, 23.39], [1.88, 5.79, 23.29], [1.97, 3.85, 24.73], [0.01, 5.8, 25.78], [5.81, 0.0, 7.34], [3.87, 1.93, 8.27], [3.87, 7.73, 9.78], [5.8, 1.93, 9.78], [5.8, 0.0, 11.3], [3.87, 1.93, 12.1], [5.8, 0.0, 14.12], [3.87, 1.93, 14.98], [3.87, 0.0, 16.54], [5.8, 1.93, 16.54], [5.8, 0.0, 18.1], [3.87, 1.93, 18.96], [5.8, 0.0, 20.98], [3.87, 1.93, 21.7], [3.86, 0.05, 23.3], [5.85, 1.95, 23.39], [5.77, 0.01, 24.73], [3.87, 1.94, 25.77], [5.81, 3.87, 7.34], [3.87, 5.8, 8.27], [3.87, 3.87, 9.78], [5.8, 5.8, 9.78], [5.8, 3.87, 11.3], [3.87, 5.8, 12.1], [5.8, 3.87, 14.12], [3.87, 5.8, 14.98], [3.87, 3.87, 16.54], [5.8, 5.8, 16.54], [5.8, 3.87, 18.1], [3.87, 5.8, 18.96], [5.8, 3.87, 20.98], [3.86, 5.8, 21.71], [3.88, 3.81, 23.29], [5.86, 5.81, 23.3], [5.83, 3.9, 24.73], [3.87, 5.79, 25.5], [3.09, 3.49, 40.66], [3.86, 5.81, 38.96], [3.09, 3.5, 37.14], [3.86, 5.81, 35.31], [3.09, 3.49, 33.5], [3.87, 5.81, 31.74], [3.09, 3.57, 29.8], [3.86, 5.82, 28.1], [4.64, 0.4, 40.66], [5.41, 2.72, 38.96], [4.64, 0.4, 37.14], [5.41, 2.72, 35.31], [4.63, 0.4, 33.5], [5.4, 2.72, 31.67], [4.64, 0.33, 29.81], [5.43, 2.47, 28.06], [7.73, 1.94, 40.66], [0.77, 4.26, 38.96], [7.73, 1.95, 37.14], [0.77, 4.27, 35.31], [7.73, 1.95, 33.5], [0.77, 4.28, 31.67], [7.73, 1.94, 29.92], [0.52, 4.22, 28.06], [1.54, 6.58, 40.66], [2.31, 1.17, 38.96], [1.54, 6.59, 37.14], [2.32, 1.17, 35.31], [1.54, 6.59, 33.5], [2.33, 1.17, 31.67], [1.62, 6.57, 29.81], [2.3, 1.42, 28.06], [6.18, 5.04, 40.66], [6.95, 7.36, 38.96], [6.18, 5.04, 37.14], [6.95, 7.36, 35.31], [6.18, 5.04, 33.5], [6.95, 7.34, 31.67], [6.11, 5.04, 29.8], [7.21, 7.38, 28.06]], "relaxed_positions_A": [[1.94, 0.0, 7.34], [0.01, 1.93, 8.27], [0.01, 7.73, 9.78], [1.94, 1.93, 9.78], [1.93, 0.0, 11.3], [0.0, 1.93, 12.1], [1.93, 0.0, 14.12], [0.0, 1.93, 14.98], [0.0, 0.0, 16.54], [1.93, 1.93, 16.54], [1.93, 0.0, 18.1], [0.0, 1.93, 18.96], [1.93, 0.0, 20.98], [-0.0, 1.93, 21.79], [7.72, 0.03, 23.44], [1.9, 1.92, 23.44], [1.91, 7.7, 24.88], [0.01, 1.94, 26.22], [1.94, 3.87, 7.34], [0.01, 5.8, 8.27], [0.01, 3.87, 9.78], [1.94, 5.8, 9.78], [1.93, 3.87, 11.3], [0.0, 5.8, 12.1], [1.93, 3.87, 14.12], [0.0, 5.8, 14.98], [0.0, 3.87, 16.54], [1.93, 5.8, 16.54], [1.93, 3.87, 18.1], [0.0, 5.8, 18.96], [1.93, 3.87, 20.98], [-0.0, 5.8, 21.78], [0.01, 3.84, 23.44], [1.9, 5.79, 23.35], [1.97, 3.85, 24.88], [0.0, 5.8, 25.89], [5.81, 0.0, 7.34], [3.87, 1.93, 8.27], [3.87, 7.73, 9.78], [5.8, 1.93, 9.78], [5.8, 0.0, 11.3], [3.87, 1.93, 12.1], [5.8, 0.0, 14.12], [3.87, 1.93, 14.98], [3.87, 0.0, 16.54], [5.8, 1.93, 16.54], [5.8, 0.0, 18.1], [3.87, 1.93, 18.96], [5.8, 0.0, 20.98], [3.87, 1.93, 21.78], [3.86, 0.04, 23.35], [5.83, 1.95, 23.44], [5.77, 0.02, 24.88], [3.87, 1.94, 25.89], [5.81, 3.87, 7.34], [3.87, 5.8, 8.27], [3.87, 3.87, 9.78], [5.8, 5.8, 9.78], [5.8, 3.87, 11.3], [3.87, 5.8, 12.1], [5.8, 3.87, 14.12], [3.87, 5.8, 14.98], [3.87, 3.87, 16.54], [5.8, 5.8, 16.54], [5.8, 3.87, 18.1], [3.87, 5.8, 18.96], [5.8, 3.87, 20.98], [3.87, 5.8, 21.8], [3.88, 3.83, 23.35], [5.84, 5.81, 23.35], [5.82, 3.9, 24.87], [3.87, 5.8, 25.65], [3.09, 3.48, 40.77], [3.87, 5.8, 39.07], [3.1, 3.49, 37.25], [3.87, 5.8, 35.43], [3.09, 3.48, 33.61], [3.87, 5.8, 31.91], [3.09, 3.56, 29.99], [3.87, 5.81, 28.27], [4.64, 0.39, 40.77], [5.41, 2.71, 39.07], [4.64, 0.39, 37.25], [5.41, 2.71, 35.43], [4.64, 0.39, 33.61], [5.39, 2.72, 31.8], [4.64, 0.32, 30.0], [5.42, 2.43, 28.21], [7.73, 1.94, 40.77], [0.77, 4.25, 39.07], [7.74, 1.94, 37.25], [0.77, 4.26, 35.43], [7.73, 1.94, 33.61], [0.78, 4.28, 31.8], [7.73, 1.94, 30.07], [0.49, 4.24, 28.21], [1.55, 6.57, 40.77], [2.32, 1.16, 39.07], [1.55, 6.58, 37.25], [2.32, 1.17, 35.43], [1.55, 6.58, 33.61], [2.34, 1.16, 31.8], [1.62, 6.57, 29.99], [2.31, 1.45, 28.21], [6.19, 5.03, 40.77], [6.96, 7.35, 39.07], [6.19, 5.03, 37.25], [6.96, 7.35, 35.43], [6.19, 5.03, 33.61], [6.95, 7.33, 31.8], [6.12, 5.03, 30.0], [7.25, 7.36, 28.21]], "largest_force_eV_per_A": 0.054}, "notes_on_the_results": {"warnings": ["The Fermi level has reached r²SCAN's own conduction band, whose carriers hold it back, so the barriers are less sure. The edges are read just behind the relaxed atoms.", "A negative barrier's size isn't reliable, since the edges were corrected after the charge had settled, and the k-mesh misses the band's extremum. It means that there is little or no barrier, and that the other is about the gap."]}, "run_times": ["structure search with the learned potential PET-MAD and D3 (112 atoms): 150 s on 16 vCPUs (AMD EPYC).", "r²SCAN+rVV10 potentials and edges of a bulk crystal in our DFT code (6 atoms): 4 s on 16 vCPUs (AMD EPYC).", "HSE06 band edges of a bulk crystal in our DFT code (6 atoms): 72 s on 16 vCPUs (Intel Xeon).", "r²SCAN+rVV10 relaxation of a slab in our DFT code, 3 runs (72 to 112 atoms): 76 to 465 s each on 16 vCPUs (Intel Xeon).", "r²SCAN+rVV10 single point of a slab in our DFT code, 3 runs (72 to 112 atoms): 108 to 327 s each on 16 vCPUs (Intel Xeon).", "r²SCAN+rVV10 relaxation of a slab in our DFT code (40 atoms): 313 s on 16 vCPUs (Intel Xeon).", "r²SCAN+rVV10 single point of a slab in our DFT code, 2 runs (40 atoms): 160 to 325 s each on 16 vCPUs (Intel Xeon).", "r²SCAN+rVV10 relaxation of a slab in our DFT code (40 atoms): 154 s on 16 vCPUs (Intel Xeon)."]}